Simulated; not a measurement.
{"material": "amorphous Si₅₆Al₃₂Sr₁₂ oxide", "family": "silicate, aluminate and oxynitride glasses", "design": {"Al": 32, "Mg": 0, "Sr": 12, "La": 0, "Y": 0, "Sc": 0, "Ta": 0, "Ti": 0, "nitrogen": 0}, "nominal_atomic_percent": {"Si": 20.59, "Al": 11.77, "Sr": 4.41, "O": 63.23}, "method": "One small cell of this glass, which a learned potential quenched from the melt. r²SCAN in the DFT code relaxed the atoms without spin, in a cell whose volume the potential had set, and HSE06 was run on the result. A gap lies between a cell's highest filled and lowest empty levels at Γ, so tail and defect states count. The formation energy is from the elements' crystals and O₂ and N₂ molecules, with no correction. The quench is many orders of magnitude faster than any real melt's, and the glass has no hydrogen or pores, so a deposited film may be denser or lighter. This composition may crystallise or unmix when it is really melted.", "check_against_measurements": "None of these values has been checked against measurements.", "atoms_in_the_cell": {"Al": 10, "O": 53, "Si": 17, "Sr": 4}, "shows_crystalline_order": false, "formation_energy_ev_per_atom": -3.059, "r2scan_gap_ev": 3.705, "hse06_gap_ev": 4.788, "relaxation": {"converged": true, "steps": 6, "energy_change_ev": -0.092, "largest_force_left_ev_per_angstrom": 0.048}, "structure_from_the_learned_potential": {"cubic_cell_side_angstrom": 10.633, "positions_angstrom": {"Al": [[6.981, 1.528, 2.493], [5.776, 0.597, 5.253], [2.593, 0.837, 0.6], [9.796, 5.968, 4.306], [10.472, 3.813, 6.952], [6.024, 9.28, 3.216], [2.728, 3.593, 5.69], [9.443, 7.1, 7.061], [2.576, 0.398, 5.553], [2.666, 4.861, 2.827]], "O": [[9.432, 2.843, 5.793], [5.149, 3.78, 10.273], [6.061, 4.105, 7.794], [5.823, 1.995, 6.287], [7.834, 1.038, 1.065], [1.69, 0.963, 9.711], [2.808, 1.948, 6.272], [9.462, 4.349, 8.292], [8.002, 7.821, 6.503], [4.455, 4.277, 5.683], [3.221, 6.361, 3.63], [1.301, 4.634, 1.729], [5.75, 8.662, 10.2], [6.113, 9.017, 7.686], [4.191, 4.663, 1.972], [9.774, 5.122, 0.228], [3.439, 2.297, 1.021], [4.235, 10.486, 5.539], [5.966, 0.425, 3.483], [0.722, 6.522, 3.846], [0.514, 8.376, 10.056], [8.752, 7.104, 3.486], [1.456, 0.365, 1.869], [9.727, 5.735, 6.056], [4.87, 8.656, 2.056], [7.265, 10.365, 5.829], [2.318, 3.6, 3.969], [7.361, 5.281, 9.732], [3.174, 7.847, 0.12], [1.142, 0.291, 4.425], [9.273, 4.392, 3.708], [9.156, 7.796, 0.95], [0.231, 2.169, 7.791], [7.022, 4.074, 5.221], [9.572, 1.144, 9.742], [0.712, 3.217, 10.274], [3.846, 10.34, 0.118], [9.37, 6.812, 8.943], [6.889, 0.343, 9.298], [7.49, 2.742, 9.615], [1.518, 5.899, 10.044], [2.302, 7.78, 8.287], [7.582, 9.184, 2.519], [8.15, 2.082, 3.683], [1.426, 4.347, 6.534], [2.263, 7.761, 5.684], [5.935, 2.805, 1.996], [2.065, 8.735, 3.244], [10.17, 9.388, 2.875], [10.63, 8.386, 7.027], [1.938, 10.071, 6.937], [5.995, 8.344, 4.805], [8.39, 9.011, 9.367]], "Si": [[6.821, 8.825, 6.164], [8.929, 8.351, 2.492], [0.734, 4.728, 0.239], [9.541, 8.085, 10.064], [7.976, 1.298, 10.138], [0.39, 1.887, 9.356], [6.785, 9.347, 9.16], [8.96, 5.257, 9.471], [1.893, 7.476, 9.828], [1.044, 9.972, 3.063], [4.412, 8.868, 0.524], [4.672, 3.33, 1.167], [2.05, 7.35, 4.128], [6.465, 3.96, 9.359], [5.798, 3.593, 6.275], [1.62, 8.478, 6.982], [8.419, 3.364, 4.636]], "Sr": [[3.892, 0.587, 8.162], [5.601, 5.9, 3.794], [9.799, 0.384, 6.467], [0.392, 2.602, 3.004]]}}, "structure_relaxed_by_dft": {"cubic_cell_side_angstrom": 10.633, "positions_angstrom": {"Al": [[6.96, 1.534, 2.522], [5.77, 0.587, 5.243], [2.59, 0.827, 0.613], [9.805, 5.962, 4.31], [10.497, 3.817, 6.957], [6.004, 9.263, 3.213], [2.713, 3.619, 5.678], [9.456, 7.099, 7.043], [2.587, 0.388, 5.53], [2.66, 4.889, 2.807]], "O": [[9.454, 2.845, 5.8], [5.137, 3.745, 10.272], [6.049, 4.045, 7.814], [5.801, 1.989, 6.258], [7.858, 1.063, 1.114], [1.693, 0.974, 9.721], [2.799, 1.955, 6.215], [9.469, 4.317, 8.307], [8.023, 7.825, 6.473], [4.459, 4.27, 5.683], [3.234, 6.38, 3.62], [1.295, 4.657, 1.705], [5.763, 8.675, 10.208], [6.152, 9.017, 7.691], [4.18, 4.674, 1.953], [9.776, 5.129, 0.222], [3.416, 2.298, 1.024], [4.235, 10.469, 5.541], [5.938, 0.401, 3.473], [0.732, 6.513, 3.84], [0.513, 8.347, 10.052], [8.754, 7.107, 3.512], [1.439, 0.361, 1.872], [9.738, 5.72, 6.057], [4.853, 8.644, 2.048], [7.265, 10.357, 5.807], [2.292, 3.641, 3.957], [7.355, 5.263, 9.729], [3.174, 7.84, 0.109], [1.133, 0.277, 4.422], [9.261, 4.384, 3.717], [9.168, 7.794, 0.963], [0.255, 2.149, 7.789], [7.036, 4.101, 5.261], [9.595, 1.17, 9.803], [0.719, 3.236, 10.254], [3.85, 10.34, 0.13], [9.364, 6.787, 8.934], [6.939, 0.329, 9.336], [7.5, 2.741, 9.659], [1.534, 5.892, 10.0], [2.31, 7.801, 8.269], [7.562, 9.159, 2.507], [8.087, 2.081, 3.759], [1.445, 4.362, 6.562], [2.256, 7.788, 5.662], [5.911, 2.806, 2.017], [2.062, 8.738, 3.23], [10.154, 9.386, 2.895], [0.006, 8.391, 6.995], [1.934, 10.091, 6.93], [6.001, 8.329, 4.806], [8.4, 8.981, 9.385]], "Si": [[6.835, 8.822, 6.157], [8.919, 8.346, 2.504], [0.738, 4.747, 0.211], [9.546, 8.052, 10.071], [7.998, 1.3, 10.183], [0.395, 1.895, 9.359], [6.803, 9.342, 9.165], [8.954, 5.232, 9.463], [1.907, 7.468, 9.8], [1.03, 9.964, 3.058], [4.412, 8.866, 0.513], [4.65, 3.329, 1.177], [2.051, 7.356, 4.116], [6.46, 3.937, 9.376], [5.797, 3.585, 6.276], [1.628, 8.496, 6.967], [8.419, 3.37, 4.668]], "Sr": [[3.824, 0.755, 8.152], [5.593, 5.88, 3.844], [9.816, 0.386, 6.402], [0.397, 2.622, 2.952]]}}, "run_times": ["a learned potential's quench at 7 K/ps in LAMMPS, 4 melts to a run, 4 runs (397 to 400 atoms): 3,598 to 3,766 s each on 4 vCPUs (AMD EPYC).", "a learned potential's quench of 6 small cells in LAMMPS (82 atoms): 217 s on 4 vCPUs (AMD EPYC).", "r²SCAN relaxation, 6 runs (79 to 84 atoms): 19 to 105 s each on 16 vCPUs (AMD EPYC).", "r²SCAN single point, 6 runs (79 to 84 atoms): 8 to 12 s each on 16 vCPUs (AMD EPYC).", "HSE06 single point, 6 runs (79 to 84 atoms): 17 to 25 s each on 16 vCPUs (AMD EPYC)."]}